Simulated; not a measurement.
{"formula": "SrTcF6", "space_group": "R-3", "property": "Bader charges", "method": {"name": "r²SCAN, with Bader's analysis of the density", "program": "our DFT code", "known_error": "In our tests on over 100 crystals, our DFT code's and VASP's mean charges of an element differed by 0.01 e in the median, and by about 0.3 e at most, in perchlorates, where our DFT code's match a calculation with all the electrons."}, "notes": ["A Bader charge is not an oxidation state: in a salt it's usually smaller, and in an alloy it also counts how the atoms share the space.", "Our own script averages the atoms' charges, and gives any maximum of the density on a bond between two like atoms of a non-metal or metalloid to those atoms.", "The remaining notes are on the crystal's structure and ground state.", "r²SCAN can choose the wrong magnetic order, or give one to a crystal that really has none."], "caution": "The crystal's structure or ground state is in some doubt; see the notes after the results.", "values": {"mean_charges_e": {"Sr": 1.79, "Tc": 2.42, "F": -0.7}, "mean_basin_volumes_Å3": {"Sr": 16.6, "Tc": 10.3, "F": 12.8}}, "structure": {"cell": {"a": 7.131, "c": 7.048}, "sites": [["Sr", "3a", 0, 0, 0], ["Tc", "3b", 0, 0, 0.5], ["F", "18f", 0.0689, 0.2375, 0.6729]], "relaxed_in": "r²SCAN", "starting_structure": "a guess, made by putting other elements into another crystal's structure, and relaxing or resizing it with learned potentials"}, "ground_state": {"method": "r²SCAN", "program": "our DFT code", "energy_above_hull_meV_per_atom": 0, "magnetic_order": "ferromagnetic", "kind_of_order_is_decided_in_this_method": false}, "notes_on_the_results": {"notes": ["The remaining notes are on the crystal's structure and ground state.", "The magnetic order is undecided, since the lowest states are too close to rank with confidence.", "The gap depends on the order: in r²SCAN and on the same k-points, another state, with opposed spins and no net moment, has a gap that is 0.18 eV wider.", "Without a U, the gap in r²SCAN of a compound with moments on an open d shell can be several times too narrow."]}, "run_times": {"this_property": ["Our DFT code, r²SCAN single point with Bader charges (8 atoms, 432 k-points, spin-polarised): 48 s on 4 vCPUs (Intel Xeon)."]}}